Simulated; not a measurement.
{"series": "Single impacts of Ar at 25 eV on β-Si₃N₄(0001) with 6.0 NH₂ and 6.0 NH per nm², along the normal", "what_changes": "the aim", "about": "These values are gathered from the members' own records, and the series may have further members that aren't given here. A pair of members is compared in the methods that have both. The methods disagree on it if two put it in opposite orders, each by more than any stated margin, and it's otherwise too close to tell if one is within that margin. Signs are counted likewise. A percentage is null where the mean size is within the margin. Agreement between methods doesn't show that they're right.", "quantities": [{"quantity": "the share of its energy that the projectile takes away, in %", "methods_and_checks": ["Each value is from one trajectory of a neutral atom into a slab at rest, by Born–Oppenheimer dynamics in VASP in the functional that is named. It hasn't been checked against measurements. The periodic cells are small, which can change what leaves and the damage. Such cells were tested against much larger ones with Ar, on a learned potential. Where either cell lost an atom off its top, both lost as many in about 70%. The counts of broken bonds differed by 28% of their mean. Bonds are judged by distance."], "members": [{"member": "a point 0.1 Å from the highest Si atom", "note": "In r²SCAN: The Ar is reflected, and keeps 3.50 eV (14.0% of its energy). Nothing else leaves within 226 fs. Once relaxed, atoms of the slab that have moved by over 1 Å: 8 H (the deepest began 0.8 Å beneath the host's top), of which 5 took a like atom's place (4 with no change of bonds, as when a group turns). The furthest move is 3.91 Å. Bonds between its remaining atoms that are broken: 2 N–H. New ones: 2 N–H (1.03 to 1.04 Å).", "r²SCAN": 14.0}, {"member": "point 1 of an evenly scattered sequence", "note": "In r²SCAN: The Ar is reflected, and keeps 4.64 eV (18.6% of its energy). Nothing else leaves within 256 fs. No bond is left broken or new.", "r²SCAN": 18.6}]}, {"quantity": "the projectile's greatest depth beneath the host's highest atom, in Å", "methods_and_checks": ["Each value is from one trajectory of a neutral atom into a slab at rest, by Born–Oppenheimer dynamics in VASP in the functional that is named. It hasn't been checked against measurements."], "members": [{"member": "a point 0.1 Å from the highest Si atom", "r²SCAN": 0.12}, {"member": "point 1 of an evenly scattered sequence", "r²SCAN": 1.19}]}, {"quantity": "the greatest kinetic energy of any of the slab's atoms, in eV", "methods_and_checks": ["Each value is from one trajectory of a neutral atom into a slab at rest, by Born–Oppenheimer dynamics in VASP in the functional that is named. It hasn't been checked against measurements."], "members": [{"member": "a point 0.1 Å from the highest Si atom", "r²SCAN": 4.52}, {"member": "point 1 of an evenly scattered sequence", "r²SCAN": 7.56}]}, {"quantity": "the potential energy at the step with the greatest force on the projectile, in eV", "methods_and_checks": ["Single points in VASP on structures from one r²SCAN trajectory for each member, counted from the slab at rest and the projectile far away. All the methods share those structures, and what an impact leaves is partly chance, so their agreement doesn't make a jump between members a trend. No such energy has been checked against a measurement."], "members": [{"member": "a point 0.1 Å from the highest Si atom", "r²SCAN": 15.08, "r²SCAN+rVV10": 14.84, "PBEsol": 14.01, "RPBE": 15.76}, {"member": "point 1 of an evenly scattered sequence", "r²SCAN": 10.68, "r²SCAN+rVV10": 10.49, "PBEsol": 9.96, "RPBE": 11.21}], "agreement": {"margin": 0.2, "all methods": {"on_each_member's_sign": {"agree": 2, "disagree": 0}, "on_each_pair's_order": {"agree": 1, "disagree": 0}}, "r²SCAN+rVV10 against r²SCAN": {"on_each_member's_sign": {"agree": 2, "disagree": 0}, "on_each_pair's_order": {"agree": 1, "disagree": 0}, "mean_difference": -0.215, "mean_absolute_difference_as_percent_of_the_mean_size": 1.7, "mean_absolute_difference_in_changes_between_members_as_percent_of_their_mean_size": 1.1}, "PBEsol against r²SCAN": {"on_each_member's_sign": {"agree": 2, "disagree": 0}, "on_each_pair's_order": {"agree": 1, "disagree": 0}, "mean_difference": -0.895, "mean_absolute_difference_as_percent_of_the_mean_size": 6.9, "mean_absolute_difference_in_changes_between_members_as_percent_of_their_mean_size": 8.0}, "RPBE against r²SCAN": {"on_each_member's_sign": {"agree": 2, "disagree": 0}, "on_each_pair's_order": {"agree": 1, "disagree": 0}, "mean_difference": 0.605, "mean_absolute_difference_as_percent_of_the_mean_size": 4.7, "mean_absolute_difference_in_changes_between_members_as_percent_of_their_mean_size": 3.4}}}]}